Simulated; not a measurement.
{"formula": "LiPb2OsO6", "space_group": "P2_1/c", "property": "band gap", "method": {"name": "HSE06, without phonons or spin–orbit coupling", "program": "dft", "known_error": "In our tests HSE06 and r²SCAN disagreed on which magnets are half-metals, as on Co₂MnSi and Co₂FeSi, and we have no test of one spin's gap against measurement."}, "notes": ["HSE06 exaggerates a metal's splitting of the spins, and can make a half-metal of one that really has no such gap, or no moments.", "The calculation keeps the crystal's symmetry, so it could miss a gap that needs orbitals or charges to order, or atoms to pair.", "Spin–orbit coupling, which is left out, can open a gap in a partly filled 4d or 5d shell.", "An atomic sphere holds only a third to three quarters of a 4d or 5d ion's spin.", "The remaining notes are on the crystal's structure and ground state.", "Without a U, r²SCAN can turn an insulating oxide or halide with moments into a metal.", "The magnetic orders were compared without spin–orbit coupling, which is strong on Os, and can change which is lowest.", "r²SCAN can give a metal moments that are too large, or that the real one lacks, and can choose the wrong order."], "values": {"band_gap_eV": 0.0, "gap_of_one_spin_eV": 0.88, "sizes_of_the_largest_moments_within_atomic_spheres_μB": {"Os": 0.5}}, "structure": {"cell": {"a": 5.633, "b": 5.65, "c": 9.694, "beta": 125.5}, "sites": [["Li", "2a", 0, 0, 0], ["Pb", "4e", 0.2411, 0.0349, 0.7477], ["Os", "2d", 0.5, 0, 0.5], ["O", "4e", 0.1978, 0.2003, 0.4627], ["O", "4e", 0.2635, 0.7329, 0.4583], ["O", "4e", 0.3413, 0.0197, 0.2667]], "relaxed_in": "r²SCAN", "starting_structure": "a guess, made by putting other elements into another crystal's structure, and relaxing or resizing it with learned potentials"}, "ground_state": {"method": "r²SCAN", "program": "dft", "energy_above_hull_meV_per_atom": 0, "band_gap_eV": 0.0, "band_gap_with_spin_orbit_eV": 0.0, "magnetic_order": "ferromagnetic"}, "notes_on_the_results": {"notes": ["It is a half-metal in HSE06: the minority spin has a gap of 0.88 eV, with the Fermi level about 0.6 eV above the gap's lower edge.", "In r²SCAN it isn't a half-metal."]}, "run_times": {"this_property": ["HSE06 single point with band energies, 2 runs (20 atoms, 75 k-points, bands at 13 k-points, spin-polarised): 3.1 to 3.8 min each on 16 vCPUs (Intel Xeon).", "PBEsol+U single point, 4 runs (20 atoms, 12 k-points, spin-polarised): 7 to 8 s each on 4 vCPUs (Intel Xeon), summing to 31 s.", "PBEsol+U search for the lowest filling of the orbitals (20 atoms, 12 k-points, spin-polarised, light settings): 85 s on 4 vCPUs (Intel Xeon).", "Together these used 2.0 vCPU-hours."]}}